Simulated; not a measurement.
{"series": "Adsorption of water and the alcohols, ROH, on Si(111), with one F on each top Si atom", "what_changes": "the group R", "about": "These values are gathered from the members' own records, and the series may have further members that aren't given here. A pair of members is compared in the methods that have both. The methods disagree on it if two put it in opposite orders, each by more than any stated margin, and it's otherwise too close to tell if one is within that margin. Signs are counted likewise. A percentage is null where the mean size is within the margin. Agreement between methods doesn't show that they're right.", "quantities": [{"quantity": "adsorption energy, in eV", "methods_and_checks": ["Plane-wave PAW DFT, with one adsorbate in a periodic slab's cell. A learned potential proposed the poses, r²SCAN+rVV10 relaxed the best, and the other functionals took its lowest structure, which they relaxed again on metals and left as it was elsewhere, so another form may be lower in them. Each value is for the lowest structure found in which the adsorbate stays whole, counted from the clean slab and the free adsorbate, and is negative for binding. A member that reacted in every start, or in effect in its lowest structure, is missing. Reactions weren't searched for and no barrier was calculated, so a member with no remark on a lower product may be only metastable too. Members can also differ in their cell, as each one's coverage shows, and unlike surfaces in their slab's thickness and in how fully they're ended."], "members": [{"member": "H2O", "note": "0.9 per nm²; no bond to the surface; its class is unchecked against measurements", "r²SCAN+rVV10": -0.29, "rev-vdW-DF2": -0.2, "RPBE-D3": -0.09, "HSE06-D3": -0.18, "ωB97M-V": -0.31}, {"member": "MeOH", "note": "0.9 per nm²; hydrogen-bonded; its class is unchecked against measurements", "r²SCAN+rVV10": -0.39, "rev-vdW-DF2": -0.3, "RPBE-D3": -0.15, "HSE06-D3": -0.27, "ωB97M-V": -0.42}, {"member": "EtOH", "note": "0.9 per nm²; hydrogen-bonded; its class is unchecked against measurements", "r²SCAN+rVV10": -0.42, "rev-vdW-DF2": -0.33, "RPBE-D3": -0.19, "HSE06-D3": -0.31, "ωB97M-V": -0.46}], "agreement": {"margin": 0.05, "all methods": {"on_each_member's_sign": {"agree": 3, "disagree": 0}, "on_each_pair's_order": {"agree": 2, "disagree": 0, "too_close_to_tell": 1}}, "rev-vdW-DF2 against r²SCAN+rVV10": {"on_each_member's_sign": {"agree": 3, "disagree": 0}, "on_each_pair's_order": {"agree": 2, "disagree": 0, "too_close_to_tell": 1}, "mean_difference": 0.09, "mean_absolute_difference_as_percent_of_the_mean_size": 24.5, "mean_absolute_difference_in_changes_between_members_as_percent_of_their_mean_size": 0.0}, "RPBE-D3 against r²SCAN+rVV10": {"on_each_member's_sign": {"agree": 3, "disagree": 0}, "on_each_pair's_order": {"agree": 2, "disagree": 0, "too_close_to_tell": 1}, "mean_difference": 0.223, "mean_absolute_difference_as_percent_of_the_mean_size": 60.9, "mean_absolute_difference_in_changes_between_members_as_percent_of_their_mean_size": 30.8}, "HSE06-D3 against r²SCAN+rVV10": {"on_each_member's_sign": {"agree": 3, "disagree": 0}, "on_each_pair's_order": {"agree": 2, "disagree": 0, "too_close_to_tell": 1}, "mean_difference": 0.113, "mean_absolute_difference_as_percent_of_the_mean_size": 30.9, "mean_absolute_difference_in_changes_between_members_as_percent_of_their_mean_size": 7.7}, "ωB97M-V against r²SCAN+rVV10": {"on_each_member's_sign": {"agree": 3, "disagree": 0}, "on_each_pair's_order": {"agree": 2, "disagree": 0, "too_close_to_tell": 1}, "mean_difference": -0.03, "mean_absolute_difference_as_percent_of_the_mean_size": 8.2, "mean_absolute_difference_in_changes_between_members_as_percent_of_their_mean_size": 15.4}}}]}